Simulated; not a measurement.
{"title": "Electromigration barriers: the Hf antisite with a vacancy in Al3Hf", "crystal": {"formula": "Al3Hf", "structure": "D022", "space group": "I4/mmm (139)", "r²SCAN conventional cell's edges in Å, and its angles": [3.922, 3.922, 8.856, 90.0, 90.0, 90.0]}, "method": "Plane-wave PAW DFT in our DFT code, in a periodic cell of 108 sites, at the perfect crystal's lattice at 0 K, with no spin–orbit coupling or zero-point energy. The learned potential PET-MAD proposed the starting structures, and gives none of the values. Structures and vibrations are r²SCAN's, without spin, with 0.25 eV of Gaussian smearing and k-points about 0.24 Å⁻¹ apart. Energies are single points on an interpolated mesh that is three times as fine, extrapolated from 0.15 eV of smearing to none, each with a search for lower electronic and magnetic states at 0.38 Å⁻¹. PBEsol and RPBE take those structures, scaled to their own volumes of the crystal. The smooth cutoff's middle is 360 eV in r²SCAN and 360 eV in the others. Each energy is corrected to zero pressure, by r²SCAN's stress and bulk modulus. The vibrations of form 2, the saddle of hop 5, the saddle of hop 6, the saddle of hop 7, the saddle of hop 9 and the saddle of hop 12 were run separately, in 50 minutes on an H100, and aren't among its listed runs.", "lab_check": "This method missed its lab check. The main method differed from the measured values of 12 energies of vacancies' formation and migration by 12% on average; 5 elements' activation energies of self-diffusion by 3% on average; 5 elements' diffusion coefficients at high temperatures by a factor of 6.9 on average (all too low); 7 tracers' activation energies in compounds by 27% on average (5 too high); and 4 tracers' diffusion coefficients in compounds by a factor of 110 on average (all too low). Those are in Al, Co, Cu, Mo, MoSi2, Ni2Si, Ni3Al, NiAl, TiAl and W, and we found no firm value for Ru, Rh or Ir. Only the compounds' tracers were outside our limits. Compounds were taken as exactly stoichiometric, though a slight excess of one element can move their energies by more than these misses.", "our_tests": "In r²SCAN, in five or six crystals of high symmetry, cells of over twice the size moved 24 single defects' formation energies by 2% on average (0.13 eV at most), and 10 vacancies' barriers by 2% (0.08 eV). One of those cells' 9 searches for an interstitial missed its lowest form, by 0.2 eV. Denser k-points moved such energies by under 1% on average, and prefactors by up to threefold. A second search, on another potential, repeated 20 of 20 defects' barriers, and VASP's single points differed on 13 by under 1% on average (0.04 eV at most). A search can still miss a lower form or route. ", "about": "As this defect travels it carries 2 Al atoms the other way and 1 Hf atom with it. A migration barrier is the highest saddle of the lowest route found on which the defect advances without end, over the lowest form that has the same atoms, which needn't lie on that route. How much it carries depends on its number too, so the activation energy adds its formation energy, with atoms taken from or given to the bulk. That is an effective energy at 300 °C, with the chemical potentials that the bulk's single defects set at the exact composition. Rates are from classical harmonic transition-state theory, with the forms in equilibrium with each other, and are poor for barriers under about 0.15 eV. All methods use r²SCAN's vibrations of all the free atoms, in which any mode under 1.0 THz counts as that, but for a saddle's unstable one. Diffusion is that of a walk on the listed hops. A hop with no prefactor of its own takes that of r²SCAN's limiting one, and a form with no vibrations of its own takes the entropy of r²SCAN's lowest. The walk's count of parallel paths can be threefold off. The temperatures stand for a working chip, an accelerated test and the hottest step in making its wiring, at zero pressure. The current's force isn't calculated here. Lengths are in Å, volumes in Å³, charges in e and moments in μB. Bader charges are rough, and are left out where the program found their basins unstable. In r²SCAN the Hf antisite with a vacancy rests at 0 K as Hf vacancy and 2 × Hf on Al's site, which is 0.49 eV lower, and its barrier counts from there.", "search": {"about": "The potential tried hops of near atoms of either element into an empty site, and of two in a chain where one alone fell back. The defect had to stay within about 5 Å across, with at most three further misplaced atoms or empty sites. It sought no saddle over 7 eV. r²SCAN screened the likely hops by single points, and refined the lowest routes by climbing-image elastic bands.", "on the potential": {"forms": 79, "elastic bands": 138}, "in r²SCAN": {"single points": 38, "relaxations": 12, "elastic bands": 12}}, "effective formation energy of its lowest form, eV": {"r²SCAN": 2.45, "PBEsol": 2.63, "RPBE": 2.31, "spread": "0.32 eV, or 13% of their mean size"}, "binding energy of form 1 against its parts far apart (Hf vacancy and 2 × Hf on Al's site), in eV, positive if bound": {"r²SCAN": 1.66, "PBEsol": 1.46, "RPBE": 1.46}, "supercell": [[-11.7659, 0.0, 0.0], [0.0, 11.7659, 0.0], [5.883, -5.883, -13.2842]], "perfect crystal, in r²SCAN": {"Al": {"mean Bader charge": -0.24, "mean Bader volume": 17.03}, "Hf": {"mean Bader charge": 0.74, "mean Bader volume": 17.1}}, "forms, with energies over each method's lowest": [{"form": 1, "energy, eV": {"r²SCAN": 0.0, "PBEsol": 0.0, "RPBE": 0.0}, "in r²SCAN": {"parts": [{"part": "Hf vacancy", "neighbours": {"Al": "2 at 2.45, 4 at 3.01, 4 at 3.04", "Hf": "2 at 2.47"}, "neighbours in the perfect cell": {"Al": "4 at 2.77, 8 at 2.96"}, "neighbours' mean Bader charges": {"Al": -0.34, "Hf": 0.77}}, {"part": "Hf on Al's site", "site's multiplicity and symmetry": "2, 4/mmm", "neighbours": {"Al": "2 at 2.87, 2 at 2.91, 2 at 3.09, 2 at 3.11, 1 at 3.47", "Hf": "2 at 2.90, 1 at 3.09, 1 at 3.49"}, "Bader charge": 0.77, "Bader volume": 18.5}, {"part": "Hf on Al's site", "site's multiplicity and symmetry": "2, 4/mmm", "neighbours": {"Al": "2 at 2.87, 2 at 2.91, 2 at 3.09, 2 at 3.11, 1 at 3.47", "Hf": "2 at 2.90, 1 at 3.09, 1 at 3.49"}, "Bader charge": 0.77, "Bader volume": 18.5}], "the parts' distances from each other, from an antisite's lattice site": [2.77, 2.77, 3.92], "structure": {"elements, in order": "Al79Hf28", "positions": [[-1.9604, 7.8237, -6.6917], [-3.9903, -1.9003, -6.6871], [1.9738, 7.8524, -6.6021], [0.0679, -1.9007, -6.6865], [-7.8436, 7.8342, -4.4295], [-5.8958, 7.8524, -6.6023], [-7.8436, -1.9445, -6.6685], [-5.8953, 9.8116, -0.0088], [-3.9901, 9.8654, -2.1694], [-5.9032, 0.0328, -2.1906], [-3.7086, -0.2393, -4.4282], [-1.9609, 0.0618, -6.6707], [-3.9308, 1.9512, -6.6531], [-1.961, 9.8076, 0.027], [0.0681, 9.8656, -2.1693], [-1.961, 0.062, -2.1853], [-0.2135, -0.2397, -4.4276], [1.981, 0.0326, -6.6654], [0.009, 1.9511, -6.6534], [-9.7925, 9.8116, -0.0101], [-7.8437, 9.8213, -2.188], [-9.7847, 0.0328, -2.1907], [-7.8439, 0.055, -4.4281], [-5.9032, 0.0328, -6.6657], [-7.8439, 1.9658, -6.647], [-1.9609, 5.8762, -8.829], [-0.0013, 5.884, -11.0549], [-1.9611, -3.9202, -11.0463], [-5.8789, 1.9622, 0.0252], [-3.931, 1.9513, -2.2031], [-5.8835, 3.9043, -2.2149], [-3.9391, 3.866, -4.4278], [-1.961, 3.8806, -6.664], [-3.9283, 5.8527, -6.6078], [1.9624, 5.8849, -8.8296], [3.922, 5.8854, -11.0598], [1.9623, -3.9204, -11.0571], [-1.961, 1.97, -0.008], [0.009, 1.9515, -2.203], [-1.961, 3.8806, -2.1924], [0.0173, 3.8663, -4.4294], [1.9618, 3.9043, -6.6412], [0.0066, 5.8528, -6.6081], [-5.8842, 5.8849, -8.8298], [-3.9207, 5.8838, -11.0549], [-5.8841, -3.9204, -11.0571], [-9.8091, 1.9623, 0.0249], [-7.8439, 1.9657, -2.209], [-9.8044, 3.9045, -2.2151], [-7.844, 3.8847, -4.4273], [-5.8836, 3.9042, -6.6411], [-7.8437, 5.8736, -6.633], [-1.961, -1.9583, -8.8835], [0.0009, -1.9628, -11.0637], [-1.961, 0.0026, -11.0806], [-5.8843, 5.885, -0.0258], [-3.9286, 5.8528, -2.2482], [-5.896, 7.8522, -2.254], [1.9734, -1.9543, -8.8462], [3.9219, -1.962, -11.0724], [1.9624, 0.001, -11.0856], [-1.9611, 5.8762, -0.0277], [0.0065, 5.8526, -2.2484], [-1.9615, 7.8237, -2.1645], [-5.8952, -1.9543, -8.8477], [-3.9228, -1.9627, -11.0637], [-5.8843, 0.0011, -11.0856], [-9.8036, 5.885, -0.026], [-7.8438, 5.8739, -2.2232], [-9.7918, 7.8524, -2.2542], [-1.9609, 1.97, -8.8477], [-0.0011, 1.9627, -11.0833], [-1.9611, 3.9209, -11.0681], [1.9569, 1.9622, -8.8811], [3.9219, 1.9628, -11.0942], [1.9602, 3.9203, -11.0768], [-5.8788, 1.9623, -8.8812], [-3.9207, 1.9627, -11.0833], [-5.882, 3.9202, -11.0769], [-3.9204, -3.9174, -8.8109], [-0.0014, -3.9174, -8.8115], [3.9221, -3.926, -8.8414], [-5.9628, -1.8794, -4.4282], [-3.9194, -0.0041, -8.8544], [-0.2157, -3.708, -4.427], [-0.0025, -0.0042, -8.8543], [2.0412, -1.8794, -4.428], [3.922, 0.0171, -8.8855], [-7.844, 0.0171, 0.0292], [-5.8307, 1.8929, -4.4281], [-3.9291, 3.9243, -8.8625], [-3.9194, -0.0041, -0.002], [-1.9607, 1.9405, -4.4281], [0.0073, 3.9242, -8.8627], [-0.0025, -0.0041, -0.0018], [1.9086, 1.8928, -4.4281], [3.922, 3.9203, -8.8606], [-7.844, 3.9203, 0.0043], [-5.8794, 5.8612, -4.4282], [-3.9292, 3.9242, 0.0064], [-1.9608, 5.737, -4.4281], [0.0072, 3.9243, 0.0063], [1.9576, 5.8615, -4.4281], [-7.844, 7.8399, -0.0148], [-3.9205, 7.8485, -0.045], [-0.0015, 7.8485, -0.0452], [-3.7062, 8.0579, -4.429]]}}}, {"form": 2, "energy, eV": {"r²SCAN": 0.09, "PBEsol": 0.09, "RPBE": 0.1}, "in r²SCAN": {"parts": ["Hf vacancy", {"part": "Hf on Al's site", "site's multiplicity and symmetry": "2, 4/mmm"}, {"part": "Hf on Al's site", "site's multiplicity and symmetry": "2, 4/mmm"}], "the parts' distances from each other, from an antisite's lattice site": [2.77, 2.77, 5.55], "its vibrations' entropy over form 1's, with thermal expansion, in k": 0.2, "its share of these defects at 300 °C": 0.09}}, {"form": 3, "energy, eV": {"r²SCAN": 0.49, "PBEsol": 0.51, "RPBE": 0.43}, "in r²SCAN": {"parts": [{"part": "Al vacancy", "site's multiplicity and symmetry": "2, 4/mmm"}, {"part": "Hf on Al's site", "site's multiplicity and symmetry": "2, 4/mmm"}], "the parts' distances from each other, from an antisite's lattice site": [5.55]}}, {"form": 4, "energy, eV": {"r²SCAN": 0.49, "PBEsol": 0.52, "RPBE": 0.44}, "in r²SCAN": {"parts": [{"part": "Al vacancy", "site's multiplicity and symmetry": "2, 4/mmm"}, {"part": "Hf on Al's site", "site's multiplicity and symmetry": "2, 4/mmm"}], "the parts' distances from each other, from an antisite's lattice site": [3.92]}}, {"form": 5, "energy, eV": {"r²SCAN": 0.63, "PBEsol": 0.64, "RPBE": 0.57}, "in r²SCAN": {"parts": [{"part": "Al vacancy", "site's multiplicity and symmetry": "2, 4/mmm"}, {"part": "Hf on Al's site", "site's multiplicity and symmetry": "2, 4/mmm"}], "the parts' distances from each other, from an antisite's lattice site": [5.22]}}, {"form": 6, "energy, eV": {"r²SCAN": 0.99, "PBEsol": 0.97, "RPBE": 0.86}, "in r²SCAN": {"parts": [{"part": "Al vacancy", "site's multiplicity and symmetry": "2, 4/mmm"}, {"part": "Hf on Al's site", "site's multiplicity and symmetry": "4, -4m2"}], "the parts' distances from each other, from an antisite's lattice site": [2.96]}}, {"form": 7, "energy, eV": {"r²SCAN": 1.01, "PBEsol": 0.96, "RPBE": 0.92}, "in r²SCAN": {"parts": [{"part": "Al vacancy", "site's multiplicity and symmetry": "4, -4m2"}, {"part": "Hf on Al's site", "site's multiplicity and symmetry": "4, -4m2"}], "the parts' distances from each other, from an antisite's lattice site": [2.77], "other atoms far off any site, with that distance": [["Hf", 0.93]]}}, {"form": 8, "energy, eV": {"r²SCAN": 1.04, "PBEsol": 1.0, "RPBE": 0.97}, "in r²SCAN": {"parts": [{"part": "Al vacancy", "site's multiplicity and symmetry": "4, -4m2"}, {"part": "Hf on Al's site", "site's multiplicity and symmetry": "2, 4/mmm"}], "the parts' distances from each other, from an antisite's lattice site": [4.91]}}, {"form": 9, "energy, eV": {"r²SCAN": 1.1, "PBEsol": 1.11, "RPBE": 0.96}, "in r²SCAN": {"parts": [{"part": "Al vacancy", "site's multiplicity and symmetry": "2, 4/mmm"}, {"part": "Hf on Al's site", "site's multiplicity and symmetry": "4, -4m2"}], "the parts' distances from each other, from an antisite's lattice site": [4.91]}}, {"form": 10, "energy, eV": {"r²SCAN": 1.15, "PBEsol": 1.1, "RPBE": 1.02}, "in r²SCAN": {"parts": ["Hf vacancy", {"part": "Hf on Al's site", "site's multiplicity and symmetry": "4, -4m2"}, {"part": "Hf on Al's site", "site's multiplicity and symmetry": "2, 4/mmm"}], "the parts' distances from each other, from an antisite's lattice site": [2.96, 2.77, 4.91]}}, {"form": 11, "energy, eV": {"r²SCAN": 1.17, "PBEsol": 1.1, "RPBE": 1.08}, "in r²SCAN": {"parts": [{"part": "Al vacancy", "site's multiplicity and symmetry": "4, -4m2"}, {"part": "Hf on Al's site", "site's multiplicity and symmetry": "2, 4/mmm"}], "the parts' distances from each other, from an antisite's lattice site": [2.96]}}, {"form": 12, "energy, eV": {"r²SCAN": 1.49, "PBEsol": 1.45, "RPBE": 1.34}, "in r²SCAN": {"parts": [{"part": "Al vacancy", "site's multiplicity and symmetry": "4, -4m2"}, {"part": "Hf on Al's site", "site's multiplicity and symmetry": "4, -4m2"}], "the parts' distances from each other, from an antisite's lattice site": [3.92]}}], "hops, with energies likewise": [{"hop": 1, "from form": 4, "to form": 1, "moves": ["Hf goes 2.44 Å along about ⟨1-10⟩, from Hf's site to Al's site"], "saddle, eV": {"r²SCAN": 1.32, "PBEsol": 1.22, "RPBE": 1.13}}, {"hop": 2, "from form": 11, "to form": 4, "moves": ["Al goes 2.73 Å along about ⟨201⟩, from Al's site to Al's site"], "saddle, eV": {"r²SCAN": 1.68, "PBEsol": 1.61, "RPBE": 1.49}}, {"hop": 3, "from form": 9, "to form": 7, "moves": ["Al goes 2.84 Å along about ⟨021⟩, from Al's site to Al's site"], "saddle, eV": {"r²SCAN": 1.76, "PBEsol": 1.73, "RPBE": 1.57}}, {"hop": 4, "from form": 5, "to form": 11, "moves": ["Al goes 2.88 Å along about ⟨20-1⟩, from Al's site to Al's site"], "saddle, eV": {"r²SCAN": 1.86, "PBEsol": 1.79, "RPBE": 1.66}, "r²SCAN Vineyard prefactor from form 1, THz": 11.0}, {"hop": 5, "from form": 8, "to form": 5, "moves": ["Al goes 2.85 Å along about ⟨201⟩, from Al's site to Al's site"], "saddle, eV": {"r²SCAN": 1.9, "PBEsol": 1.81, "RPBE": 1.68}, "r²SCAN Vineyard prefactor from form 1, THz": 13.0}, {"hop": 6, "from form": 8, "to form": 3, "moves": ["Al goes 2.96 Å along about ⟨021⟩, from Al's site to Al's site"], "saddle, eV": {"r²SCAN": 1.86, "PBEsol": 1.79, "RPBE": 1.65}, "r²SCAN Vineyard prefactor from form 1, THz": 17.0}, {"hop": 7, "from form": 4, "to form": 8, "moves": ["Al goes 2.94 Å along about ⟨02-1⟩, from Al's site to Al's site"], "saddle, eV": {"r²SCAN": 1.88, "PBEsol": 1.8, "RPBE": 1.66}, "r²SCAN Vineyard prefactor from form 1, THz": 13.0}, {"hop": 8, "from form": 12, "to form": 7, "moves": ["Al goes 2.66 Å along about ⟨110⟩, from Al's site to Al's site"], "saddle, eV": {"r²SCAN": 1.94, "PBEsol": 1.8, "RPBE": 1.69}}, {"hop": 9, "from form": 6, "to form": 11, "moves": ["Hf goes 2.77 Å along about ⟨20-1⟩, from Al's site to Al's site"], "saddle, eV": {"r²SCAN": 2.17, "PBEsol": 2.01, "RPBE": 1.94}, "r²SCAN Vineyard prefactor from form 1, THz": 27.0}, {"hop": 10, "from form": 10, "to form": 9, "moves": ["Hf goes 2.35 Å along about ⟨110⟩, from Al's site to Hf's site"], "saddle, eV": {"r²SCAN": 2.1, "PBEsol": 1.98, "RPBE": 1.81}, "r²SCAN Vineyard prefactor from form 1, THz": 36.0}, {"hop": 11, "from form": 8, "to form": 10, "moves": ["Hf goes 2.55 Å along about ⟨20-1⟩, from Hf's site to Al's site"], "saddle, eV": {"r²SCAN": 2.13, "PBEsol": 2.02, "RPBE": 1.92}, "r²SCAN Vineyard prefactor from form 1, THz": 25.0}, {"hop": 12, "from form": 6, "to form": 12, "moves": ["Al goes 2.96 Å along about ⟨201⟩, from Al's site to Al's site"], "saddle, eV": {"r²SCAN": 2.29, "PBEsol": 2.16, "RPBE": 1.99}, "r²SCAN Vineyard prefactor from form 1, THz": 24.0}], "directions": {"in the basal plane": {"the hops in one period of r²SCAN's route, each in some orientation and sense": [4, 4, 4, 2, 1, 1, 2, 4], "limiting hop": {"r²SCAN": 4, "PBEsol": 4, "RPBE": 4}, "migration barrier, eV": {"r²SCAN": 1.86, "PBEsol": 1.79, "RPBE": 1.66, "spread": "0.20 eV, or 11% of their mean size"}, "each method's limiting saddle over the plain Hf antisite with a vacancy, eV": {"r²SCAN": 1.37, "PBEsol": 1.28, "RPBE": 1.22}, "activation energy, with its formation, eV": {"r²SCAN": 4.31, "PBEsol": 4.42, "RPBE": 3.97, "spread": "0.45 eV, or 11% of their mean size"}, "r²SCAN migration volume": 5.8, "rates": {"r²SCAN unstable mode, i THz": 4.0, "r²SCAN Vineyard prefactor from form 1, in the fixed cell, THz": 11.0, "prefactor with thermal expansion, as used, THz": 53.0, "log10 of the passages over one such saddle each way, per second, over the number of defects in the lowest form": {"100 °C": {"r²SCAN": -11.4, "PBEsol": -10.5, "RPBE": -8.7, "spread": 2.7}, "300 °C": {"r²SCAN": -2.6, "PBEsol": -2.0, "RPBE": -0.9, "spread": 1.7}, "400 °C": {"r²SCAN": -0.2, "PBEsol": 0.3, "RPBE": 1.3, "spread": 1.5}}}, "log10 of the defect's own diffusion coefficient at 300 °C, in cm²/s": {"r²SCAN": -17.8, "PBEsol": -17.2, "RPBE": -16.0}, "limiting saddle, in r²SCAN": {"moving atoms": [{"element": "Al", "off the straight line": 0.43, "neighbours": {"Al": "2 at 2.48, 1 at 2.76", "Hf": "1 at 2.76, 1 at 2.79, 1 at 3.05"}}], "structure": {"elements, in order": "Al79Hf28", "positions": [[-1.9364, 7.8594, -6.5985], [-3.9265, -1.9224, -6.5835], [0.0212, 7.8392, -4.4138], [1.9638, 7.8377, -6.6533], [0.0322, -1.9535, -6.6507], [-7.8558, 7.8177, -4.4577], [-5.9051, 7.8504, -6.6065], [-7.8621, -1.9485, -6.6507], [-5.2401, 9.7968, -1.4443], [-5.9446, 0.2544, -2.2658], [-3.9278, -0.0392, -4.2634], [-1.9486, 0.0099, -6.638], [-3.9108, 1.9522, -6.646], [-2.0145, 9.8072, -0.0848], [0.0287, 9.8169, -2.2038], [-1.9563, 0.0035, -2.1859], [0.0407, 0.0307, -4.4288], [1.9632, 0.0209, -6.6579], [0.0125, 1.9631, -6.6608], [-9.7701, 9.8041, 0.0112], [-7.8927, 9.8078, -2.2197], [-9.7956, 0.0215, -2.1993], [-7.8824, 0.061, -4.4545], [-5.888, 0.0234, -6.64], [-7.8586, 1.9663, -6.6656], [-1.9535, 5.8827, -8.8575], [0.0199, 5.8801, -11.0715], [-1.9588, -3.9275, -11.0519], [-5.8859, 1.9733, 0.057], [-3.8848, 1.9902, -2.1938], [-5.8945, 3.9007, -2.1936], [-3.9007, 3.9168, -4.4349], [-1.9505, 3.9083, -6.6548], [-3.9134, 5.8682, -6.6129], [1.9674, 5.8857, -8.8814], [3.9176, 5.8775, -11.0736], [1.9717, -3.907, -11.0583], [-1.9412, 1.9682, 0.0124], [0.0034, 1.9424, -2.1939], [-1.9176, 3.9022, -2.2007], [0.0152, 3.8969, -4.4445], [1.9579, 3.9103, -6.6658], [0.0173, 5.877, -6.6558], [-5.8775, 5.8819, -8.8522], [-3.9074, 5.8789, -11.0586], [-5.8693, -3.9257, -11.0513], [-9.7906, 1.9367, 0.038], [-7.901, 2.0056, -2.1997], [-9.8433, 3.9085, -2.1989], [-7.8805, 3.8897, -4.4512], [-5.8809, 3.9051, -6.6678], [-7.8617, 5.8719, -6.6611], [-1.9555, -1.9598, -8.8322], [-0.0021, -1.9608, -11.0541], [-1.9555, 0.0083, -11.0648], [-5.8919, 5.8698, 0.0455], [-3.8841, 5.8273, -2.2282], [-5.9848, 7.5857, -2.2847], [1.967, -1.963, -8.8563], [3.9395, -1.96, -11.0677], [1.9705, -0.0113, -11.0716], [-1.9341, 5.8765, -0.0074], [0.0149, 5.8901, -2.1944], [-1.9263, 7.8607, -2.2186], [-5.8786, -1.9586, -8.8189], [-3.9135, -1.9635, -11.0466], [-5.8705, 0.0063, -11.0653], [-9.789, 5.9076, 0.0265], [-7.9127, 5.8187, -2.1996], [-9.7946, 7.8313, -2.1997], [-1.9581, 1.96, -8.869], [0.0177, 1.9682, -11.0866], [-1.9417, 3.9199, -11.0691], [1.967, 1.9626, -8.9107], [3.9228, 1.9678, -11.0875], [1.964, 3.9208, -11.1005], [-5.8715, 1.9598, -8.8629], [-3.9077, 1.9681, -11.0716], [-5.8812, 3.9198, -11.0692], [-3.9187, -3.9181, -8.8158], [-0.0022, -3.9219, -8.8444], [3.9364, -3.9192, -8.8467], [-6.0084, -1.8714, -4.3908], [-3.9167, -0.0098, -8.8377], [-1.849, -1.8838, -4.4167], [0.006, 0.0026, -8.8604], [1.9797, -1.9586, -4.4257], [3.9285, 0.0014, -8.864], [-7.7805, -0.0392, -0.006], [-5.8711, 1.9834, -4.449], [-3.912, 3.9275, -8.8529], [-3.9371, 0.0346, 0.001], [-1.9571, 1.9495, -4.4264], [0.0083, 3.9207, -8.8721], [0.0031, -0.0176, 0.0145], [1.9494, 1.9752, -4.4335], [3.9265, 3.9199, -8.8655], [-7.8568, 3.9169, 0.0207], [-5.9548, 5.7784, -4.4426], [-3.9133, 3.9291, 0.0], [-1.8865, 5.8213, -4.4258], [0.0279, 3.9196, 0.0197], [1.9553, 5.8662, -4.4317], [-7.7777, 7.8863, -0.0191], [-3.9318, 7.8046, -0.0529], [0.0009, 7.8643, 0.0012], [-3.9421, 7.8816, -4.3366]]}}}, "along c": {"the hops in one period of r²SCAN's route, each in some orientation and sense": [11, 10, 3, 3, 10, 11, 6, 6], "limiting hop": {"r²SCAN": 11, "PBEsol": 11, "RPBE": 11}, "migration barrier, eV": {"r²SCAN": 2.13, "PBEsol": 2.02, "RPBE": 1.92, "spread": "0.20 eV, or 10% of their mean size"}, "form 1 isn't on this route, whose barrier from its own lowest form is, in eV": {"r²SCAN": 1.64, "PBEsol": 1.52, "RPBE": 1.49}, "activation energy, with its formation, eV": {"r²SCAN": 4.58, "PBEsol": 4.65, "RPBE": 4.23, "spread": "0.42 eV, or 9% of their mean size"}, "r²SCAN migration volume": 2.4, "rates": {"r²SCAN unstable mode, i THz": 1.8, "r²SCAN Vineyard prefactor from form 1, in the fixed cell, THz": 25.0, "prefactor with thermal expansion, as used, THz": 49.0, "log10 of the passages over one such saddle each way, per second, over the number of defects in the lowest form": {"100 °C": {"r²SCAN": -15.0, "PBEsol": -13.6, "RPBE": -12.3, "spread": 2.7}, "300 °C": {"r²SCAN": -5.0, "PBEsol": -4.1, "RPBE": -3.2, "spread": 1.8}, "400 °C": {"r²SCAN": -2.2, "PBEsol": -1.5, "RPBE": -0.7, "spread": 1.5}}}, "log10 of the defect's own diffusion coefficient at 300 °C, in cm²/s": {"r²SCAN": -19.9, "PBEsol": -18.9, "RPBE": -17.9}, "limiting saddle, in r²SCAN": {"moving atoms": [{"element": "Hf", "off the straight line": 0.08, "neighbours": {"Al": "1 at 2.67, 2 at 2.72, 1 at 2.79, 1 at 3.14, 1 at 3.22, 1 at 3.34", "Hf": "1 at 3.21, 1 at 3.34"}}], "structure": {"elements, in order": "Al79Hf28", "positions": [[-1.9253, 7.6347, -6.7283], [-3.9544, -1.8959, -6.6947], [0.0452, 7.7385, -4.2925], [1.8484, 7.8945, -6.599], [-7.8651, 7.821, -4.4655], [-5.8944, 7.8659, -6.6167], [-7.8981, -1.9581, -6.6406], [-5.8889, 9.8082, -0.024], [-3.9748, 9.8437, -2.1985], [-5.9018, 0.0186, -2.212], [-3.7406, -0.2473, -4.4691], [-2.0619, 0.3063, -6.8127], [-4.004, 2.018, -6.6793], [-1.9534, 9.8046, -0.0101], [0.0645, 9.7956, -2.2187], [-1.9583, 0.046, -2.2146], [0.1241, 0.1328, -4.0398], [1.8373, -0.0694, -6.588], [0.05, 1.9657, -6.6342], [-9.797, 9.8028, -0.0008], [-7.8481, 9.8, -2.1998], [-9.7193, 0.0322, -2.1707], [-7.8786, 0.0287, -4.4755], [-5.9105, 0.0094, -6.6688], [-7.8673, 1.9356, -6.6583], [-1.9662, 5.8674, -8.9101], [-0.0019, 5.8769, -11.0784], [-1.9556, -3.9052, -11.0456], [-5.8731, 1.9555, 0.0127], [-3.9266, 1.9447, -2.2216], [-5.8579, 3.915, -2.2206], [-3.9288, 3.8898, -4.4253], [-1.9609, 3.8797, -6.69], [-3.9386, 5.8488, -6.6182], [1.9495, 5.8882, -8.8525], [3.9149, 5.8868, -11.0783], [1.9471, -3.9213, -11.0617], [-1.967, 1.9663, 0.0136], [0.0274, 2.0354, -2.171], [-1.9749, 3.8968, -2.2148], [0.0201, 3.8713, -4.4485], [1.9965, 3.913, -6.6628], [0.0499, 5.8249, -6.6505], [-5.9017, 5.8942, -8.8341], [-3.933, 5.8846, -11.0718], [-5.8972, -3.9237, -11.0648], [-9.7989, 1.9714, 0.0549], [-7.8133, 1.9797, -2.206], [-9.7608, 3.9172, -2.1926], [-7.7806, 3.9136, -4.4199], [-5.9224, 3.9285, -6.6452], [-7.8665, 5.9061, -6.647], [-1.9429, -1.9472, -8.6266], [-0.0105, -1.9589, -11.0465], [-1.9603, -0.0177, -11.0695], [-5.8742, 5.8884, -0.0227], [-3.9131, 5.8741, -2.2674], [-5.893, 7.8465, -2.2654], [1.9256, -1.9592, -8.7641], [3.8996, -1.9637, -11.064], [1.9489, -0.0004, -11.0754], [-1.962, 5.8759, -0.0133], [0.0301, 5.8226, -2.2089], [-1.906, 7.8013, -2.2157], [-5.9077, -1.961, -8.8823], [-3.9223, -1.9641, -11.0591], [-5.9011, -0.0009, -11.0842], [-9.8013, 5.8768, 0.0155], [-7.8161, 5.8722, -2.215], [-9.7667, 7.8113, -2.2081], [-1.9866, 1.9852, -8.9831], [-0.0002, 1.9614, -11.0951], [-1.965, 3.9269, -11.0985], [1.952, 1.9528, -8.8645], [3.9113, 1.9585, -11.0939], [1.9584, 3.9187, -11.0919], [-5.9068, 1.9652, -8.8772], [-3.9367, 1.9676, -11.0948], [-5.8962, 3.926, -11.0873], [-3.9338, -3.9197, -8.833], [-0.0232, -3.9275, -8.8289], [3.9006, -3.9152, -8.8459], [-5.993, -1.9033, -4.4362], [-3.9573, 0.0065, -8.8897], [-1.0944, -1.8183, -5.4036], [-0.0229, 0.0146, -8.8334], [1.9485, -1.9704, -4.3998], [3.8946, -0.0046, -8.8655], [-7.8465, 0.0109, 0.0112], [-5.8343, 1.8893, -4.4346], [-3.9469, 3.9373, -8.8747], [-3.9083, -0.0131, -0.0307], [-1.9717, 1.9317, -4.4476], [0.0079, 3.9106, -8.8842], [-0.0012, -0.0009, -0.0233], [2.02, 2.018, -4.4152], [3.9118, 3.9241, -8.8722], [-7.8269, 3.9239, 0.0154], [-5.8692, 5.8882, -4.4342], [-3.927, 3.9247, -0.0004], [-1.9068, 5.7752, -4.4412], [-0.0013, 3.9184, 0.0085], [1.9878, 5.8192, -4.423], [-7.8389, 7.8372, -0.0124], [-3.9097, 7.8512, -0.0584], [-0.0066, 7.8441, -0.0342], [-3.7035, 8.0661, -4.4956]]}}}}, "for reference, copper's vacancy, calculated alike": {"migration barrier, eV": {"r²SCAN": 0.81, "PBEsol": 0.82, "RPBE": 0.69}, "activation energy, with its formation, eV": {"r²SCAN": 1.96, "PBEsol": 2.07, "RPBE": 1.68}}, "run_times": ["r²SCAN relaxation of the crystal, and its stresses in each functional, in our DFT code (4 atoms): 100 s on 16 vCPUs (AMD EPYC).", "r²SCAN relaxation in our DFT code, 11 runs (107 to 108 atoms): 12 to 75 s each on 16 vCPUs (AMD EPYC, Intel Xeon).", "r²SCAN single point, with a search for lower electronic states, in our DFT code (108 atoms): 334 s on 16 vCPUs (AMD EPYC).", "PBEsol single point, with a search for lower electronic states, in our DFT code (108 atoms): 207 s on 16 vCPUs (AMD EPYC).", "RPBE single point, with a search for lower electronic states, in our DFT code (108 atoms): 196 s on 16 vCPUs (AMD EPYC).", "r²SCAN vibrations in our DFT code, 6 runs (107 to 108 atoms): 12 to 533 s each on one H200.", "search for forms and paths on a learned potential (107 atoms): 1,137 s on 16 vCPUs (AMD EPYC).", "r²SCAN single points on proposed structures in our DFT code, 7 runs (107 atoms): 62 to 222 s each on 16 vCPUs (AMD EPYC).", "r²SCAN climbing-image elastic band in our DFT code, 12 runs (107 atoms): 19 to 27 s each on one H200.", "r²SCAN relaxation in our DFT code, 2 runs (107 atoms): 8 to 17 s each on one H200.", "r²SCAN single point, with a search for lower electronic states, in our DFT code, 24 runs (107 atoms): 17 to 31 s each on one H200.", "PBEsol single point, with a search for lower electronic states, in our DFT code, 24 runs (107 atoms): 12 to 24 s each on one H200.", "RPBE single point, with a search for lower electronic states, in our DFT code, 24 runs (107 atoms): 12 to 24 s each on one H200."]}